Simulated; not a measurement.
{"series": "Adsorption of the radicals CH3, NH2, OH and F on 4H-SiC(0001), with one H on each top Si atom", "what_changes": "the element", "about": "These values are gathered from the members' own records, and the series may have further members that aren't given here. A pair of members is compared in the methods that have both. The methods disagree on it if two put it in opposite orders, each by more than any stated margin, and it's otherwise too close to tell if one is within that margin. Signs are counted likewise. A percentage is null where the mean size is within the margin. Agreement between methods doesn't show that they're right.", "quantities": [{"quantity": "adsorption energy, in eV", "methods_and_checks": ["Plane-wave PAW DFT, with one adsorbate in a periodic slab's cell. A learned potential proposed the poses, r²SCAN+rVV10 relaxed the best, and the other functionals took its lowest structure, which they relaxed again on metals and left as it was elsewhere, so another form may be lower in them. Each value is for the lowest structure found in which the adsorbate stays whole, counted from the clean slab and the free adsorbate, and is negative for binding. A member that reacted in every start, or in effect in its lowest structure, is missing. Reactions weren't searched for and no barrier was calculated, so a member with no remark on a lower product may be only metastable too. Members can also differ in their cell, as each one's coverage shows, and unlike surfaces in their slab's thickness and in how fully they're ended."], "members": [{"member": "NH2", "note": "1.0 per nm²; no bond to the surface; the search also met a lower product of a reaction, at -1.29 eV in r²SCAN+rVV10; that product may have a partly filled band, so its energy may depend more than usual on the coverage; its class is unchecked against measurements; its own record has a doubt", "r²SCAN+rVV10": -0.12, "rev-vdW-DF2": -0.14, "RPBE-D3": -0.13, "HSE06-D3": -0.14, "ωB97M-V": -0.12}, {"member": "OH", "note": "1.0 per nm²; O bonded to the surface's Si at 1.88 Å; on a denser k-mesh than usual; this state may have a partly filled band, so its energy may depend more than usual on the coverage; the search also met a lower product of a reaction, at -1.48 eV in r²SCAN+rVV10; its class is unchecked against measurements; its own record has a doubt", "r²SCAN+rVV10": -0.35, "rev-vdW-DF2": -0.66, "RPBE-D3": -0.33}, {"member": "F", "note": "1.0 per nm²; F bonded to the surface's Si at 1.63 Å, with 1 Si–C bond of the slab opened; the search also met a lower product of a reaction, at -2.81 eV in r²SCAN+rVV10; its class is unchecked against measurements", "r²SCAN+rVV10": -2.12, "rev-vdW-DF2": -2.21, "RPBE-D3": -1.91, "HSE06-D3": -1.83, "ωB97M-V": -1.86}], "agreement": {"margin": 0.05, "all methods": {"on_each_member's_sign": {"agree": 3, "disagree": 0}, "on_each_pair's_order": {"agree": 3, "disagree": 0}}, "rev-vdW-DF2 against r²SCAN+rVV10": {"on_each_member's_sign": {"agree": 3, "disagree": 0}, "on_each_pair's_order": {"agree": 3, "disagree": 0}, "mean_difference": -0.14, "mean_absolute_difference_as_percent_of_the_mean_size": 16.2, "mean_absolute_difference_in_changes_between_members_as_percent_of_their_mean_size": 14.5}, "RPBE-D3 against r²SCAN+rVV10": {"on_each_member's_sign": {"agree": 3, "disagree": 0}, "on_each_pair's_order": {"agree": 3, "disagree": 0}, "mean_difference": 0.0733, "mean_absolute_difference_as_percent_of_the_mean_size": 9.3, "mean_absolute_difference_in_changes_between_members_as_percent_of_their_mean_size": 11.0}, "HSE06-D3 against r²SCAN+rVV10": {"on_each_member's_sign": {"agree": 2, "disagree": 0}, "on_each_pair's_order": {"agree": 1, "disagree": 0}, "mean_difference": 0.135, "mean_absolute_difference_as_percent_of_the_mean_size": 13.8, "mean_absolute_difference_in_changes_between_members_as_percent_of_their_mean_size": 15.5}, "ωB97M-V against r²SCAN+rVV10": {"on_each_member's_sign": {"agree": 2, "disagree": 0}, "on_each_pair's_order": {"agree": 1, "disagree": 0}, "mean_difference": 0.13, "mean_absolute_difference_as_percent_of_the_mean_size": 11.6, "mean_absolute_difference_in_changes_between_members_as_percent_of_their_mean_size": 13.0}}}]}